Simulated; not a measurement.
{"material": "Fm-3m RbCl(100) on I4/mmm Ca₄As₂O(001)", "family": "junctions of semiconductors and insulators", "design": {"substrate": "Ca4As2O", "film": "RbCl", "fit": 1}, "method": "One abrupt interface between two stoichiometric slabs in vacuum, at 0 K, with the film strained to the substrate. Indices are on the axes of each space group's standard setting. Each crystal was relaxed beforehand in r²SCAN+rVV10 in VASP. The learned potential PET-MAD ranked its faces and endings, and with D3 chose the arrangement, and but for magnetic metals and some other magnets set the film's thinning and inner displacements and each slab's far face, which DFT holds as they are. r²SCAN+rVV10 in our DFT code (PAW, 480 eV, dipole correction) relaxed up to 6 Å on each side of the interface, and the same atoms of each slab alone, for up to three pairs of endings. The values are those of the pair with the highest work of separation less the cost of its two cuts, which is the potential's less what the bare slabs gain in DFT. Band edges are those of the unstrained bulk crystals in HSE06, plus any spin–orbit shift from r²SCAN in VASP, lined up by the atoms' potentials in each slab's middle, and followed to the interface along any field there.", "check_against_measurements": {"summary": "The valence offsets were compared with published measurements on 103 pairs, whatever face was measured, and the conduction offsets on 40, many of them derived from measured gaps. They were 0.91 and 0.93 eV off (root mean square). Half of the valence offsets were within 0.38 eV, but 19 missed by over 1 eV, and the worst by 3.9 eV. Sorted afterwards, those with a face that is said to be made neutral by a partly filled plane, or with a warning of a field, did no better than predicting no change, and those with a gap of over 6 eV were about 1.2 eV off. The work and the dipole are unchecked. About a fifth of the library was added after this comparison: most of its magnets, ordered alloys and semimetals, every crystal of over 24 atoms, and those with Pr, Nd or a noble gas.", "properties": {"valence offset": {"bar": "missed, with a mean error in a change of 0.92 eV, against a bar of 0.35 and 1.76 for predicting no change", "least_change_taken_as_resolved": "0.95 eV"}, "conduction offset": {"bar": "missed, with a mean error in a change of 0.70 eV, against a bar of 0.35 and 1.42 for predicting no change", "least_change_taken_as_resolved": "0.95 eV"}}}, "known_limit": "Our DFT code often warns that a k-mesh, which is shifted off Γ, lacks the crystal's symmetry. For 107 bulk crystals with that warning, the HSE06 gaps were within 0.1 eV of VASP's. Its effect on the slabs is untested.", "warnings": ["Nothing tests how far the two crystals would react in time, or whether this interface could be grown. Other faces, endings or oxygen contents can give very different values."], "substrate": {"formula": "Ca4As2O", "space_group": "I4/mmm", "lattice_lengths_A": [4.53, 4.53, 15.358], "face": "(001)", "cells_in_the_ending": 1, "outer_planes_before_relaxing": "Ca, As at 0.5 Å, Ca₂O at 2.6 Å", "on_the_relaxed_bare_face": "each element's outermost atom lies at a depth of 0.0 Å for Ca, 0.4 Å for As and 2.5 Å for O", "hse06_gap_eV": 1.86, "r2scan_rvv10_gap_without_spin_orbit_coupling_eV": 1.55, "spin_orbit_coupling_included": true, "bare_ionisation_energy_eV": 3.91, "bare_electron_affinity_eV": 2.05}, "film": {"formula": "RbCl", "space_group": "Fm-3m", "lattice_lengths_A": [6.553, 6.553, 6.553], "face": "(100)", "cells_in_the_ending": 1, "outer_planes_before_relaxing": "RbCl, RbCl at 3.3 Å", "on_the_relaxed_bare_face": "each element's outermost atom lies at a depth of 0.0 Å for Cl and 0.0 Å for Rb", "note": "The lattice lengths are the unstrained crystal's, and the bare levels the strained film's.", "hse06_gap_eV": 6.29, "r2scan_rvv10_gap_without_spin_orbit_coupling_eV": 5.52, "spin_orbit_coupling_included": true, "bare_ionisation_energy_eV": 6.89, "bare_electron_affinity_eV": 0.6}, "fit": "1 cell of RbCl(100) on 1 of Ca₄As₂O(001), with [01-1] along [010], in 20.5 Å² and 33 atoms; the film is strained by −2.2% and −2.2% in the plane and +0.6% along its normal", "values": {"valence_offset_eV": -4.38, "conduction_offset_eV": 0.05, "work_of_separation_J_per_m2": 0.71, "shortest_distance_across_A": 2.84, "interface_dipole_eV": -1.4, "alignment": "between types I and II, as the two conduction edges are nearly level"}, "standard_errors": {}, "definitions": {"valence_offset_eV": "The film's valence edge less the substrate's.", "conduction_offset_eV": "The film's conduction edge less the substrate's.", "work_of_separation_J_per_m2": "The energy to part the interface into two relaxed slabs, with the film still strained.", "shortest_distance_across_A": "The shortest distance between an atom of the substrate and one of the film.", "interface_dipole_eV": "How far joining raises the film's levels against the substrate's, from where a common vacuum level puts them."}, "search": ["the learned potential PET-MAD, with D3's dispersion, relaxed 32 placings, and has a work of separation of 0.79 J/m² for this one", "Ca₄As₂O ends, before relaxing and in one cell of its face, in Ca, As at 0.5 Å, Ca₂O at 2.6 Å", "RbCl ends, before relaxing and in one cell of its face, in RbCl, RbCl at 3.3 Å"], "other_endings": [], "bonding": "shortest distance across 2.84 Å (Cl–Ca, the film's atom first); contacts within 1.17 times their covalent radii and 0.7 Å of both atoms' shortest: Cl–Ca 4.9 per nm² at 2.84 Å, Rb–As 4.9 per nm² at 3.40 Å", "structure": {"cell_A": [[4.53, 0.0, 0.0], [0.0, 4.53, 0.0], [0.0, 0.0, 53.76]], "symbols": "Ca As Ca Ca O As Ca Ca As Ca Ca O As Ca Ca As Ca Ca O As Ca Rb Cl Rb Cl Rb Cl Rb Cl Rb Cl Rb Cl", "substrate_atoms": 21, "positions_from_the_learned_potential_A": [[0.0, 0.0, 6.96], [2.26, 2.26, 7.37], [2.26, 0.0, 9.48], [4.53, 2.27, 9.48], [4.53, 4.53, 9.43], [2.27, 2.27, 11.58], [0.0, 0.0, 12.11], [2.27, 2.27, 14.53], [0.0, 0.0, 15.05], [0.0, 2.27, 17.16], [2.27, 0.0, 17.16], [2.27, 2.27, 17.16], [4.53, 4.53, 19.26], [2.27, 2.27, 19.79], [0.0, 0.0, 22.2], [2.27, 2.27, 22.73], [2.27, 4.53, 24.84], [0.0, 2.26, 24.84], [0.0, 4.53, 24.85], [2.27, 2.26, 26.95], [0.01, 4.53, 27.41], [0.07, 4.51, 46.8], [2.33, 2.25, 46.8], [2.34, 2.25, 43.52], [0.07, 4.52, 43.53], [0.07, 4.51, 40.23], [2.33, 2.24, 40.23], [2.33, 2.24, 36.93], [0.07, 4.51, 36.93], [0.03, 4.52, 33.67], [2.3, 2.25, 33.6], [2.28, 2.26, 30.35], [0.01, 4.53, 30.19]], "relaxed_positions_A": [[0.0, 0.0, 6.96], [2.26, 2.26, 7.37], [2.26, 0.0, 9.48], [4.53, 2.27, 9.48], [4.53, 4.53, 9.43], [2.27, 2.27, 11.58], [0.0, 0.0, 12.11], [2.27, 2.27, 14.53], [0.0, 0.0, 15.05], [0.0, 2.27, 17.16], [2.27, 0.0, 17.16], [2.27, 2.27, 17.16], [4.53, 4.53, 19.26], [2.27, 2.27, 19.79], [0.0, 0.0, 22.2], [2.27, 2.27, 22.73], [2.27, 4.53, 24.85], [0.0, 2.26, 24.85], [0.0, 4.53, 24.89], [2.27, 2.26, 26.95], [0.0, 4.53, 27.41], [0.05, 4.52, 46.78], [2.31, 2.25, 46.78], [2.32, 2.25, 43.51], [0.06, 4.52, 43.52], [0.05, 4.51, 40.21], [2.32, 2.25, 40.21], [2.32, 2.25, 36.91], [0.05, 4.51, 36.91], [0.03, 4.52, 33.61], [2.3, 2.25, 33.64], [2.28, 2.26, 30.35], [0.01, 4.53, 30.26]], "largest_force_eV_per_A": 0.037}, "run_times": ["structure search with the learned potential PET-MAD and D3 (33 atoms): 68 s on 16 vCPUs (Intel Xeon).", "r²SCAN+rVV10 potentials and edges of a bulk crystal in our DFT code, 2 runs (2 to 7 atoms): 4 to 5 s each on 16 vCPUs (AMD EPYC).", "HSE06 band edges of a bulk crystal in our DFT code, 2 runs (2 to 7 atoms): 5 to 9 s each on 16 vCPUs (AMD EPYC).", "r²SCAN+rVV10 relaxation of a slab in our DFT code, 3 runs (12 to 33 atoms): 16 to 99 s each on 16 vCPUs (AMD EPYC).", "r²SCAN+rVV10 single point of a slab in our DFT code, 3 runs (12 to 33 atoms): 11 to 48 s each on 16 vCPUs (AMD EPYC, Intel Xeon)."]}